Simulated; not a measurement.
{"material": "amorphous Sb₂₂Ge₁₂S₄₄.₂Se₂₁.₈", "family": "chalcogenide glasses", "design": {"Ge": 12, "As": 0, "Sb": 22, "Si": 0, "Ga": 0, "chalcogens": {"S": 67, "Se": 33}}, "nominal_atomic_percent": {"Sb": 22, "Ge": 12, "S": 44.22, "Se": 21.78}, "method": "One small cell of this glass. Two learned potentials were used, both NEPs fitted to r²SCAN-D3. The second is the first, fitted further with 1,739 structures of Sb with S, Se or Te. The second quenched this cell from the melt, at the density of its own larger glasses. The first's quench, which is also among the runs, only gave the glass's own record its density. r²SCAN-D3 in the DFT code relaxed the atoms without spin, with the volume held, and HSE06 was run on the result. A gap lies between a cell's highest filled and lowest empty levels at Γ. The gap without tail states leaves about four orbitals per hundred atoms out of each band. The formation energy is from the elements' crystals, with no correction. The quench is many orders of magnitude faster than any real melt's, and the glass has no hydrogen or pores, so a deposited film may be denser or lighter. This composition may crystallise or unmix when it is really melted. The potentials' structures are approximate, which can leave the gaps a little too narrow, and the second's haven't been compared with measurements.", "check_against_measurements": "None of these values has been checked against measurements.", "atoms_in_the_cell": {"Ge": 9, "S": 36, "Sb": 18, "Se": 18}, "shows_crystalline_order": false, "formation_energy_ev_per_atom": -0.206, "r2scan_gap_ev": null, "r2scan_gap_without_tail_states_ev": 2.126, "hse06_gap_ev": null, "hse06_gap_without_tail_states_ev": 2.684, "relaxation": {"converged": true, "largest_force_left_ev_per_angstrom": 0.025}, "structure_from_the_learned_potential": {"cubic_cell_side_angstrom": 13.421, "positions_angstrom": {"Ge": [[6.779, 9.682, 3.011], [0.185, 7.033, 4.198], [9.145, 0.849, 2.218], [11.61, 4.905, 1.282], [8.316, 5.188, 12.029], [1.018, 11.846, 4.785], [0.667, 3.522, 13.164], [2.322, 8.297, 9.764], [4.191, 11.362, 10.505]], "S": [[12.307, 8.463, 5.335], [1.465, 0.54, 4.064], [5.916, 11.39, 4.11], [0.298, 1.638, 11.988], [9.943, 13.264, 4.069], [10.065, 5.682, 10.616], [9.25, 3.058, 2.618], [5.665, 11.442, 12.222], [2.85, 6.18, 10.197], [0.073, 5.042, 5.169], [7.176, 8.283, 4.719], [0.976, 9.225, 11.286], [8.204, 2.601, 9.366], [2.329, 12.242, 11.245], [3.322, 0.179, 3.246], [10.512, 3.087, 6.386], [12.744, 11.925, 6.225], [8.658, 11.064, 6.532], [2.612, 11.063, 6.119], [11.803, 0.723, 3.848], [10.925, 9.18, 12.39], [5.471, 8.695, 1.523], [13.174, 3.706, 8.998], [4.424, 6.669, 6.835], [12.64, 5.067, 12.498], [4.288, 9.37, 9.476], [10.36, 0.198, 0.458], [1.782, 0.711, 7.785], [5.141, 1.41, 12.047], [4.796, 12.876, 8.973], [9.288, 6.026, 8.761], [3.12, 6.113, 3.195], [11.427, 10.32, 9.11], [6.961, 0.644, 1.894], [2.309, 7.766, 4.084], [0.858, 10.572, 2.956]], "Sb": [[3.371, 1.085, 10.217], [7.067, 4.622, 8.561], [9.545, 9.112, 7.758], [10.671, 8.125, 3.486], [12.249, 8.255, 10.53], [7.099, 3.088, 1.411], [4.844, 5.282, 4.832], [11.336, 5.547, 6.403], [1.096, 11.754, 7.981], [8.739, 1.488, 7.254], [12.833, 1.905, 7.324], [4.752, 1.738, 6.516], [7.374, 8.657, 13.368], [11.801, 2.549, 10.679], [12.543, 0.03, 1.594], [6.383, 10.14, 6.187], [9.781, 10.857, 11.016], [2.368, 5.662, 7.818]], "Se": [[6.299, 5.507, 10.913], [3.592, 3.2, 1.542], [4.443, 3.195, 8.635], [8.615, 10.273, 1.639], [12.203, 10.925, 2.295], [11.624, 0.449, 9.108], [3.196, 3.354, 5.226], [9.928, 5.766, 4.231], [2.933, 4.182, 12.927], [1.068, 7.985, 7.783], [7.043, 2.724, 5.667], [0.039, 3.385, 2.005], [12.701, 7.2, 1.955], [8.446, 6.38, 0.702], [3.14, 0.905, 1.17], [8.002, 9.403, 9.81], [8.383, 2.902, 12.58], [6.702, 13.348, 11.784]]}}, "structure_relaxed_by_dft": {"cubic_cell_side_angstrom": 13.421, "positions_angstrom": {"Ge": [[6.725, 9.81, 2.498], [13.084, 6.594, 4.442], [9.255, 0.756, 2.233], [11.295, 4.815, 1.004], [8.214, 5.318, 11.838], [1.347, 11.793, 4.739], [0.418, 3.548, 12.979], [2.616, 8.178, 10.256], [4.392, 11.32, 11.002]], "S": [[11.937, 7.959, 5.809], [1.537, 0.556, 4.122], [6.428, 11.433, 4.009], [0.005, 1.712, 11.743], [10.038, 13.015, 3.985], [9.643, 6.002, 10.145], [9.365, 2.921, 2.741], [6.197, 11.761, 12.306], [2.983, 6.002, 10.035], [12.722, 4.514, 5.103], [6.698, 8.086, 3.943], [1.314, 8.678, 11.957], [7.943, 2.663, 9.231], [2.593, 12.145, 11.939], [3.484, 0.356, 3.367], [10.191, 2.643, 6.079], [13.21, 11.659, 6.306], [8.982, 9.788, 6.224], [3.198, 11.401, 5.919], [11.768, 0.7, 3.869], [11.082, 8.974, 12.331], [5.371, 9.199, 0.856], [13.028, 3.599, 8.535], [4.565, 6.65, 6.702], [12.498, 5.184, 12.307], [4.627, 9.154, 10.479], [10.59, 0.184, 0.537], [1.688, 0.804, 8.108], [5.466, 1.582, 11.893], [4.487, 12.659, 9.184], [8.406, 6.96, 8.783], [2.95, 6.778, 3.32], [12.567, 10.52, 9.633], [7.159, 0.657, 1.52], [1.715, 7.449, 4.808], [1.234, 10.581, 2.873]], "Sb": [[3.319, 0.893, 10.705], [6.377, 4.483, 8.587], [9.83, 9.016, 8.411], [10.179, 8.065, 4.045], [12.704, 8.223, 10.617], [7.395, 3.103, 1.266], [4.648, 5.421, 4.574], [10.739, 5.026, 6.529], [1.765, 11.744, 7.928], [8.294, 1.532, 7.112], [12.879, 1.476, 7.206], [4.26, 1.901, 6.382], [7.423, 8.839, 12.88], [11.63, 2.681, 10.35], [12.777, 0.061, 1.659], [6.502, 9.697, 5.774], [10.923, 11.214, 11.294], [2.338, 5.999, 7.631]], "Se": [[6.02, 5.403, 11.052], [3.398, 3.346, 1.517], [4.085, 3.193, 8.664], [8.731, 10.149, 1.307], [12.556, 10.896, 2.242], [11.309, 0.416, 9.014], [2.85, 3.626, 5.061], [9.085, 5.812, 4.663], [2.82, 3.92, 12.779], [1.552, 8.506, 8.151], [6.576, 2.899, 5.62], [13.197, 3.345, 1.798], [12.226, 7.146, 2.326], [8.279, 6.543, 0.451], [3.517, 0.925, 1.291], [8.732, 10.81, 9.854], [8.928, 3.166, 12.518], [6.976, 0.125, 11.255]]}}, "notes_on_the_results": {"why_null": "Values of r2scan_gap_ev and hse06_gap_ev that aren't known to be sound are left out."}, "run_times": ["the first learned potential's quench at 0.5 K/ps in LAMMPS, 4 melts to a run, 4 runs (400 atoms): 6,940 to 8,044 s each on 4 vCPUs (AMD EPYC).", "the second learned potential's quench at 0.5 K/ps in LAMMPS, 16 melts to a run: 8,732 s on 16 vCPUs (AMD EPYC).", "the second learned potential's quench of small cells in LAMMPS, 6 cells to a run: 137 s on 8 vCPUs (AMD EPYC).", "r²SCAN-D3 relaxation of the atoms in the DFT code, 6 cells to a run: 242 s on 16 vCPUs (AMD EPYC).", "HSE06 single point, 6 cells to a run: 238 s on 16 vCPUs (Intel Xeon).", "r²SCAN-D3 single point, 6 cells to a run: 70 s on 16 vCPUs (AMD EPYC)."]}